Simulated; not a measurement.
{"property": "migration barrier, by several methods", "host": "AlAs", "host_structure": "zinc-blende", "defect": "interstitial In", "charge": 3, "unpaired_electrons": 0, "definition": "The highest point of the lowest path that was found on which the guest can travel without end in at least one direction, counted from the defect's lowest form (a form is a relaxed local minimum), at a fixed charge and spin. As for diffusion in equilibrium, the path needn't pass through that form, though a guest that starts there has to get out of it first. The guest may take a host atom's site while that atom stays beside it (within 3.3 Å for the lowest form, unless the path has a lower one, and about 4.7 Å on the way, or 0.3 Å more in the larger cell). It leaves out the energy to form the defect, and any trapping at others. That path is r²SCAN's, for travel in all three dimensions. A rough first look in r²SCAN tried the charges +3 and +1. This one was taken as the lowest of those over part of the gap. It needn't be the stable one at a given Fermi level.", "in_every_method": "The structures are r²SCAN's, in fixed supercells on the host's r²SCAN lattice, and the other methods' values are at those. A method shares the doubts of those that it builds on. There is no zero-point, thermal or spin–orbit term, and the two functionals have no added dispersion term. The values are for supercells with no spin polarisation, and a state with opposite moments on two parts of the defect can be lower. A charged cell has a uniform background, and no correction, which would nearly cancel in a barrier.", "check_against_measurements": "The measured barriers were of guests and vacancies, mostly in silicon, all under 2.1 eV, and none of a halogen. RPA+ and CCSD(T) came no nearer than r²SCAN. The search can miss a lower form or path, which no later method would mend, and a measured barrier can include trapping or be along a harder direction.", "methods": [{"method": "r²SCAN", "program": "dft", "how": "Plane-wave PAW DFT, on the host's r²SCAN lattice, with the supercell fixed and all atoms free. Forms were relaxed from many starts and joined by climbing-image elastic bands, in r²SCAN at 420 eV, in 64 sites with 2×2×2 k-points. The search then went on from its low forms and hops in 216 sites with one mean-value k-point. In all it took 88 relaxations and 42 bands in r²SCAN. r²SCAN's barrier is from single points on the deciding structures, at 520 eV with 2×2×2 k-points. Those runs were made earlier, and aren't among the times below.", "known_error": "It missed 20 measured barriers in covalent semiconductors by 0.11 eV on average (at worst 0.75 too low).", "barrier_eV": 1.55}, {"method": "HSE06", "program": "dft", "how": "r²SCAN's value, plus the change from r²SCAN to HSE06 in self-consistent single points, in 64 sites at 520 eV with 2×2×2 k-points.", "known_error": "It missed 20 measured barriers in covalent semiconductors by 0.14 eV on average (at worst 0.76 too low).", "barrier_eV": 1.52}, {"method": "RPA+ on r²SCAN's orbitals", "program": "dft", "how": "r²SCAN's value, plus the change from r²SCAN to exact exchange with random-phase correlation and a local short-range correction, evaluated once on r²SCAN's orbitals. That is for the whole cell of 64 sites at 500 eV, without the cores' correlation, at the one k-point (½, ½, 0).", "known_error": "It missed 19 measured barriers in covalent semiconductors by 0.11 eV on average (at worst 0.78 too low). Another k-point moved its change by up to 0.24 eV in a test with a small gap, and by 0.03 or less in four others.", "barrier_eV": 1.52, "each_run_with_its_scf": ["17.5 minutes on 32 vCPUs, with 19 GiB", "16.4 minutes on 32 vCPUs, with 19 GiB"]}, {"method": "RPA+ on HSE06's orbitals", "program": "dft", "how": "HSE06's value, plus the change from HSE06 to exact exchange with random-phase correlation and a local short-range correction, evaluated once on HSE06's orbitals. That is for the whole cell of 64 sites at 500 eV, without the cores' correlation, at the one k-point (½, ½, 0).", "known_error": "It missed 20 measured barriers in covalent semiconductors by 0.11 eV on average (at worst 0.77 too low). Other k-points moved its change by up to 0.05 eV in five hops in Si and Ge.", "barrier_eV": 1.53, "each_run_with_its_scf": ["24.3 minutes on 32 vCPUs, with 25 GiB", "24.4 minutes on 32 vCPUs, with 25 GiB"]}, {"method": "CCSD(T) embedded in RPA+", "program": "dft", "how": "The value in RPA+ on HSE06's orbitals, plus the change when coupled cluster with singles, doubles and perturbative triples replaces it for a region around the defect, in the same cell and at the same k-point. It keeps about 8 to 11 virtual natural orbitals for each occupied one, with an MP2 correction for more. The rest of the crystal stays in RPA+.", "known_error": "It missed 20 measured barriers in covalent semiconductors by 0.11 eV on average (at worst 0.73 too low). A larger region or more virtual orbitals moved it by up to 0.03 eV in five simple closed-shell hops.", "why_null": "It wasn't run, since a region of whole shells, with all the nearest neighbours of the atoms that change, would have over about 48 occupied orbitals, the limit that was set for these machines' memory.", "barrier_eV": null}], "structures": {"about": "r²SCAN's places in the smaller cell, in Å, of the atoms near the change, at the minimum and then at the saddle, where like atoms are paired by nearness. The saddle needn't lie beside the minimum, so the arrows needn't show a single hop, and an atom's periodic image may be nearer to the guest than the place that is shown.", "unit_cell_ang": [[5.678, 0.0, 0.0], [0.0, 5.678, 0.0], [0.0, 0.0, 5.678]], "supercell_ang": [[0.0, -11.356, 0.0], [-11.356, 0.0, 0.0], [0.0, 0.0, -11.356]], "atoms": ["In 0.00 0.00 0.00 → 1.06 0.84 0.64", "Al 0.00 -3.03 0.00 → -0.90 -1.12 0.70", "As -1.48 -1.74 -1.48 → -1.50 -1.72 -1.50", "As 1.48 -1.74 1.48 → 1.41 -1.73 1.51", "As -1.42 -4.48 1.41 → -1.44 -4.46 1.40", "As 1.41 -4.48 -1.42 → 1.42 -4.52 -1.41", "As 1.54 1.31 -1.55 → 1.71 1.49 -1.71", "As -1.55 1.31 1.54 → -1.51 1.19 1.51", "Al 2.87 2.64 0.00 → 3.05 2.83 -0.13", "Al -3.00 -3.09 0.00 → -2.93 -3.15 -0.09", "Al 0.00 -3.09 2.99 → -0.08 -3.16 2.97", "Al 2.99 -3.09 0.00 → 2.85 -3.11 -0.05", "Al -0.01 -3.09 -3.00 → 0.04 -3.12 -2.84", "Al 0.00 -6.04 0.00 → -0.01 -5.91 0.00", "Al 2.92 -0.14 2.92 → 2.89 -0.21 2.96", "Al 0.00 2.64 2.87 → 0.01 2.66 2.96", "Al -2.88 -0.23 2.88 → -2.94 -0.30 2.97", "As 4.26 1.20 1.40 → 4.20 1.21 1.39", "As 1.44 4.01 1.44 → 1.43 3.98 1.39"]}, "run_times": ["r²SCAN single point, in the DFT code, 2 runs (65 atoms): 16 to 26 s each on 16 vCPUs (AMD EPYC).", "HSE06 single point, in the DFT code, 2 runs (65 atoms): 137 to 146 s each on 16 vCPUs (AMD EPYC).", "RPA+ single point on r²SCAN's orbitals, in the DFT code, 2 runs (65 atoms): 985 to 1,052 s each on 32 vCPUs (AMD EPYC).", "RPA+ single point on HSE06's orbitals, in the DFT code, 2 runs (65 atoms): 1,460 to 1,465 s each on 32 vCPUs (AMD EPYC)."]}